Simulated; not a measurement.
{"material": "P4/mmm TaRu(101) on Pnma BaSi₂O₅(100)", "family": "metals on semiconductors and insulators", "design": {"substrate": "BaSi2O5", "film": "TaRu", "fit": 1}, "method": "One abrupt interface between two stoichiometric slabs in vacuum, at 0 K, with the film strained to the substrate. Indices are on the axes of each space group's standard setting. Each crystal was relaxed beforehand in r²SCAN+rVV10 in VASP. The learned potential PET-MAD ranked its faces and endings, and with D3 chose the arrangement, and but for magnetic metals and some other magnets set the film's thinning and inner displacements and each slab's far face, which DFT holds as they are. r²SCAN+rVV10 in our DFT code (PAW, 480 eV, dipole correction) relaxed up to 6 Å on each side of the interface, and the same atoms of each slab alone, for up to three pairs of endings. The values are those of the pair with the highest work of separation less the cost of its two cuts, which is the potential's less what the bare slabs gain in DFT. Band edges are those of the unstrained bulk crystals in HSE06, plus any spin–orbit shift from r²SCAN in VASP, lined up by the atoms' potentials in each slab's middle, and followed to the interface along any field there.", "check_against_measurements": {"summary": "The barriers were compared with published measurements on 249 pairs, whatever face was measured and with a pair's two barriers related by its measured gap, and were 0.45 eV off for electrons and 0.53 for holes (root mean square), with the largest misses on wide gaps. Their differences between two substrates under one metal beat predicting none, though for electrons only narrowly without the gaps of over 5 eV, but those between two metals on one substrate didn't: they were 0.44 eV off against 0.38, though 70% of those measured at 0.2 eV or more had the right sign. The works were compared with those of 62 pairs, mostly from liquid drops on ceramics or glass and then raised by 28% (the median by which the solid metals' calculated surface energies exceed their liquids' measured surface tensions), and were 0.76 J/m² too high on average, most of all on nitrides, SiC and diamond, and their differences were worse than predicting none (1.04 against 0.54 J/m²). The dipole is unchecked. Where two metals' barriers were calculated to differ by 0.65 eV or more, the measured difference was typically a third of that, so a ranking of metals is the calculation's, and may not hold in real contacts. The 25 electron barriers that were calculated at 0.6 eV or less, with 1.5 eV or more for holes, were 0.5 eV too low on average. About a fifth of the library was added after this comparison: most of its magnets, ordered alloys and semimetals, every crystal of over 24 atoms, and those with Pr, Nd or a noble gas. Eleven electron barriers with those metals, seven of them Cr's, were then 0.77 eV off, or 0.43 without Cr on BN, which was 2.2 eV too low. Three more were stopped unfinished.", "properties": {"electron barrier": {"bar": "missed, with an error in a change of substrate of 0.63 eV, against a bar of 0.40 and 1.31 for predicting no change", "least_change_taken_as_resolved": "0.65 eV"}, "hole barrier": {"bar": "missed, with an error in a change of substrate of 0.80 eV, against a bar of 0.40 and 1.71 for predicting no change", "least_change_taken_as_resolved": "0.8 eV"}}, "failed": {"a barrier's change between two metals on one substrate": "an error of 0.44 eV, against a bar of 0.40 and 0.38 for predicting no change", "work of separation": "an error in a change of 1.04 J/m², against a bar of 0.45 and 0.54 for predicting no change"}}, "known_limit": "Against measurements of liquid metals on crystals with a gap, this method's works of separation did worse than predicting no change. They are those of ideal, clean faces, and can be many times the measured ones, above all on diamond, SiC and nitrides.", "warnings": ["Only those faces of BaSi₂O₅ that have small cells were tried, so it may have one of lower energy.", "Nothing tests how far the two crystals would react in time, or whether this interface could be grown. Other faces, endings or oxygen contents can give very different values."], "caution": "Some of these results are doubtful; see the notes after them.", "substrate": {"formula": "BaSi2O5", "space_group": "Pnma", "lattice_lengths_A": [13.518, 7.658, 4.581], "face": "(100)", "cells_in_the_ending": 1, "outer_planes_before_relaxing": "Ba, O₂ at 0.6 Å, Si₂O at 1.8 Å, O₂ at 2.4 Å", "on_the_relaxed_bare_face": "each element's outermost atom lies at a depth of 0.0 Å for Ba, 0.3 Å for O and 1.6 Å for Si", "hse06_gap_eV": 6.68, "r2scan_rvv10_gap_without_spin_orbit_coupling_eV": 5.45, "spin_orbit_coupling_included": true, "bare_ionisation_energy_eV": 6.08, "bare_electron_affinity_eV": -0.6}, "film": {"formula": "TaRu", "space_group": "P4/mmm", "lattice_lengths_A": [3.042, 3.042, 3.378], "face": "(101)", "cells_in_the_ending": 1, "outer_planes_before_relaxing": "TaRu, TaRu at 2.3 Å", "on_the_relaxed_bare_face": "each element's outermost atom lies at a depth of 0.0 Å for Ta and 0.2 Å for Ru", "note": "The lattice lengths are the unstrained crystal's, and the bare levels the strained film's.", "bare_work_function_eV": 4.67}, "fit": "5 cells of TaRu(101) on 2 of BaSi₂O₅(100), with [10-1] along [001], in 70.2 Å² and 156 atoms; the film is strained by +0.8% and +0.7% in the plane and −0.7% along its normal", "values": {"electron_barrier_eV": 0.87, "hole_barrier_eV": 5.81, "work_of_separation_J_per_m2": 1.07, "shortest_distance_across_A": 2.16, "interface_dipole_eV": 4.4}, "standard_errors": {}, "definitions": {"electron_barrier_eV": "The substrate's conduction edge less the Fermi level.", "hole_barrier_eV": "The Fermi level less the substrate's valence edge.", "work_of_separation_J_per_m2": "The energy to part the interface into two relaxed slabs, with the film still strained.", "shortest_distance_across_A": "The shortest distance between an atom of the substrate and one of the film.", "interface_dipole_eV": "How far joining raises the film's levels against the substrate's, from where a common vacuum level puts them."}, "search": ["the learned potential PET-MAD, with D3's dispersion, relaxed 32 placings, and has a work of separation of 1.41 J/m² for this one", "BaSi₂O₅ ends, before relaxing and in one cell of its face, in Ba, O₂ at 0.6 Å, Si₂O at 1.8 Å, O₂ at 2.4 Å", "TaRu ends, before relaxing and in one cell of its face, in TaRu, TaRu at 2.3 Å"], "other_endings": [], "bonding": "shortest distance across 2.16 Å (Ta–O, the film's atom first); contacts within 1.17 times their covalent radii and 0.7 Å of both atoms' shortest: Ta–O 5.7 per nm² at 2.16–2.40 Å, Ru–Ba 2.9 per nm² at 2.84 Å", "structure": {"cell_A": [[4.581, 0.0, 0.0], [0.0, 15.316, 0.0], [0.0, 0.0, 46.08]], "symbols": "Ba O O O Si Si O O O O Si Si O O O Ba Ba O O O Si Si O O O O Si Si O O O Ba Ba O O O Si Si O O O O Si Si O O O Ba Ba O O O Si Si O O O O Si Si O O O Ba Ba O O O Si Si O O O O Si Si O O O Ba Ba O O O Si Si O O O O Si Si O O O Ba Ta Ru Ta Ru Ta Ru Ta Ru Ta Ru Ta Ru Ta Ru Ta Ru Ta Ru Ta Ru Ta Ru Ta Ru Ta Ru Ta Ru Ta Ru Ta Ru Ta Ru Ta Ru Ta Ru Ta Ru Ta Ru Ta Ru Ta Ru Ta Ru Ta Ru Ta Ru Ta Ru Ta Ru Ta Ru Ta Ru", "substrate_atoms": 96, "positions_from_the_learned_potential_A": [[3.26, 1.92, 7.06], [1.18, 3.42, 7.41], [1.18, 0.41, 7.41], [0.2, 5.74, 8.38], [0.65, 7.28, 8.66], [0.65, 4.21, 8.66], [3.88, 3.43, 9.19], [3.88, 0.41, 9.19], [1.59, 4.27, 10.01], [1.59, 7.21, 10.01], [2.92, 0.36, 10.51], [2.92, 3.47, 10.51], [2.48, 1.92, 10.79], [3.5, 4.11, 11.83], [3.5, 7.38, 11.83], [1.0, 5.74, 12.4], [3.58, 1.91, 13.58], [1.08, 3.55, 14.15], [1.08, 0.28, 14.15], [2.15, 5.74, 15.17], [1.67, 7.29, 15.46], [1.67, 4.2, 15.46], [2.99, 3.38, 15.96], [2.99, 0.45, 15.96], [0.7, 4.28, 16.78], [0.7, 7.21, 16.78], [3.96, 0.37, 17.28], [3.96, 3.46, 17.28], [4.44, 1.91, 17.57], [3.37, 4.11, 18.59], [3.37, 7.38, 18.59], [1.29, 5.74, 19.16], [3.29, 1.91, 20.34], [1.08, 3.6, 20.93], [1.08, 0.24, 20.93], [0.63, 5.84, 22.39], [0.71, 7.49, 22.5], [1.16, 4.3, 22.32], [0.4, 3.49, 23.53], [0.4, 0.33, 23.53], [2.67, 4.42, 22.97], [1.51, 7.84, 23.91], [3.43, 0.45, 23.96], [3.43, 3.37, 23.95], [2.91, 1.91, 23.47], [3.26, 3.71, 25.49], [3.38, 6.88, 25.47], [1.06, 5.47, 25.36], [3.26, 9.57, 7.06], [1.18, 11.08, 7.41], [1.18, 8.07, 7.41], [0.2, 13.4, 8.38], [0.65, 14.93, 8.66], [0.65, 11.87, 8.66], [3.88, 11.09, 9.19], [3.88, 8.06, 9.19], [1.59, 11.93, 10.01], [1.59, 14.87, 10.01], [2.92, 8.02, 10.51], [2.92, 11.13, 10.51], [2.48, 9.57, 10.79], [3.5, 11.76, 11.83], [3.5, 15.04, 11.83], [1.0, 13.4, 12.4], [3.58, 9.57, 13.58], [1.08, 11.21, 14.15], [1.08, 7.94, 14.15], [2.15, 13.4, 15.17], [1.67, 14.94, 15.46], [1.67, 11.86, 15.46], [2.99, 11.03, 15.96], [2.99, 8.11, 15.96], [0.7, 11.94, 16.78], [0.7, 14.86, 16.78], [3.96, 8.03, 17.28], [3.96, 11.11, 17.28], [4.44, 9.57, 17.57], [3.37, 11.76, 18.59], [3.37, 15.04, 18.59], [1.29, 13.4, 19.16], [3.29, 9.57, 20.34], [1.14, 11.06, 21.12], [1.14, 8.08, 21.12], [0.63, 13.3, 22.38], [1.17, 14.84, 22.32], [0.71, 11.65, 22.5], [3.81, 11.13, 22.99], [3.81, 8.01, 22.99], [1.51, 11.3, 23.9], [2.67, 14.71, 22.98], [3.04, 8.06, 24.44], [3.04, 11.08, 24.44], [3.22, 9.57, 25.13], [3.38, 12.26, 25.46], [3.26, 0.12, 25.49], [1.06, 13.67, 25.35], [1.14, 0.39, 39.02], [3.45, 1.92, 38.82], [3.44, 0.39, 36.8], [1.15, 1.92, 36.77], [1.1, 0.39, 34.53], [3.39, 1.92, 34.53], [3.34, 0.39, 32.3], [1.05, 1.92, 32.3], [1.03, 0.4, 30.01], [3.32, 1.92, 30.04], [3.32, 0.38, 27.55], [1.03, 1.92, 28.01], [1.14, 3.45, 39.02], [3.45, 4.98, 38.82], [3.44, 3.45, 36.8], [1.15, 4.98, 36.77], [1.1, 3.45, 34.53], [3.39, 4.98, 34.53], [3.34, 3.44, 32.3], [1.05, 4.97, 32.3], [1.03, 3.44, 30.01], [3.32, 4.98, 30.06], [3.32, 3.45, 27.56], [1.03, 4.98, 28.09], [1.14, 6.52, 39.02], [3.45, 8.05, 38.82], [3.44, 6.51, 36.8], [1.15, 8.05, 36.77], [1.1, 6.51, 34.53], [3.39, 8.04, 34.53], [3.35, 6.5, 32.31], [1.05, 8.04, 32.31], [1.04, 6.52, 30.06], [3.33, 8.05, 30.08], [3.33, 6.7, 27.69], [1.03, 8.06, 28.05], [1.14, 9.58, 39.02], [3.45, 11.11, 38.82], [3.44, 9.58, 36.8], [1.15, 11.11, 36.77], [1.1, 9.58, 34.53], [3.39, 11.11, 34.53], [3.35, 9.57, 32.33], [1.05, 11.11, 32.31], [1.04, 9.58, 30.05], [3.33, 11.1, 30.09], [3.32, 9.57, 27.64], [1.03, 11.1, 28.05], [1.14, 12.64, 39.02], [3.45, 14.17, 38.82], [3.44, 12.64, 36.8], [1.15, 14.17, 36.77], [1.1, 12.64, 34.53], [3.39, 14.17, 34.53], [3.35, 12.64, 32.31], [1.05, 14.18, 32.3], [1.04, 12.63, 30.06], [3.32, 14.17, 30.06], [3.34, 12.45, 27.69], [1.03, 14.17, 28.09]], "relaxed_positions_A": [[3.26, 1.92, 7.06], [1.18, 3.42, 7.41], [1.18, 0.41, 7.41], [0.2, 5.74, 8.38], [0.65, 7.28, 8.66], [0.65, 4.21, 8.66], [3.88, 3.43, 9.19], [3.88, 0.41, 9.19], [1.59, 4.27, 10.01], [1.59, 7.21, 10.01], [2.92, 0.36, 10.51], [2.92, 3.47, 10.51], [2.48, 1.92, 10.79], [3.5, 4.11, 11.83], [3.5, 7.38, 11.83], [1.0, 5.74, 12.4], [3.58, 1.91, 13.58], [1.08, 3.55, 14.15], [1.08, 0.28, 14.15], [2.15, 5.74, 15.17], [1.67, 7.29, 15.46], [1.67, 4.2, 15.46], [2.99, 3.38, 15.96], [2.99, 0.45, 15.96], [0.7, 4.28, 16.78], [0.7, 7.21, 16.78], [3.96, 0.37, 17.28], [3.96, 3.46, 17.28], [4.44, 1.91, 17.57], [3.37, 4.11, 18.59], [3.37, 7.38, 18.59], [1.29, 5.74, 19.16], [3.29, 1.91, 20.34], [1.11, 3.54, 20.82], [1.11, 0.29, 20.82], [0.62, 5.8, 22.12], [0.7, 7.44, 22.31], [1.15, 4.26, 22.22], [0.36, 3.49, 23.41], [0.36, 0.34, 23.41], [2.64, 4.41, 22.88], [1.51, 7.79, 23.69], [3.4, 0.45, 23.9], [3.4, 3.37, 23.9], [2.87, 1.91, 23.42], [3.25, 3.75, 25.42], [3.37, 6.91, 25.31], [1.04, 5.5, 25.22], [3.26, 9.57, 7.06], [1.18, 11.08, 7.41], [1.18, 8.07, 7.41], [0.2, 13.4, 8.38], [0.65, 14.93, 8.66], [0.65, 11.87, 8.66], [3.88, 11.09, 9.19], [3.88, 8.06, 9.19], [1.59, 11.93, 10.01], [1.59, 14.87, 10.01], [2.92, 8.02, 10.51], [2.92, 11.13, 10.51], [2.48, 9.57, 10.79], [3.5, 11.76, 11.83], [3.5, 15.04, 11.83], [1.0, 13.4, 12.4], [3.58, 9.57, 13.58], [1.08, 11.21, 14.15], [1.08, 7.94, 14.15], [2.15, 13.4, 15.17], [1.67, 14.94, 15.46], [1.67, 11.86, 15.46], [2.99, 11.03, 15.96], [2.99, 8.11, 15.96], [0.7, 11.94, 16.78], [0.7, 14.86, 16.78], [3.96, 8.03, 17.28], [3.96, 11.11, 17.28], [4.44, 9.57, 17.57], [3.37, 11.76, 18.59], [3.37, 15.04, 18.59], [1.29, 13.4, 19.16], [3.29, 9.57, 20.34], [1.14, 11.1, 20.92], [1.14, 8.05, 20.92], [0.62, 13.34, 22.12], [1.15, 14.88, 22.22], [0.7, 11.7, 22.31], [3.8, 11.19, 22.77], [3.8, 7.95, 22.77], [1.51, 11.35, 23.69], [2.64, 14.73, 22.88], [3.03, 8.05, 24.24], [3.03, 11.1, 24.24], [3.19, 9.57, 24.81], [3.37, 12.23, 25.31], [3.25, 0.08, 25.42], [1.04, 13.64, 25.22], [1.61, 0.39, 39.02], [3.92, 1.92, 38.82], [3.91, 0.39, 36.8], [1.62, 1.92, 36.77], [1.57, 0.38, 34.53], [3.86, 1.92, 34.53], [3.36, 0.39, 32.3], [1.04, 1.92, 32.14], [1.02, 0.4, 29.98], [3.3, 1.92, 29.98], [3.3, 0.36, 27.56], [1.01, 1.92, 27.94], [1.61, 3.45, 39.02], [3.92, 4.98, 38.82], [3.91, 3.45, 36.8], [1.62, 4.98, 36.77], [1.57, 3.45, 34.53], [3.86, 4.98, 34.53], [3.36, 3.44, 32.3], [1.04, 4.96, 32.16], [1.02, 3.43, 29.98], [3.3, 4.98, 30.01], [3.3, 3.47, 27.56], [1.02, 5.01, 28.02], [1.61, 6.51, 39.02], [3.92, 8.04, 38.82], [3.91, 6.51, 36.8], [1.62, 8.04, 36.77], [1.57, 6.51, 34.53], [3.86, 8.04, 34.53], [3.37, 6.49, 32.33], [1.04, 8.04, 32.18], [1.02, 6.51, 30.04], [3.31, 8.05, 30.03], [3.32, 6.63, 27.69], [1.03, 8.07, 28.02], [1.61, 9.58, 39.02], [3.92, 11.11, 38.82], [3.91, 9.57, 36.8], [1.62, 11.11, 36.77], [1.57, 9.57, 34.53], [3.86, 11.11, 34.53], [3.37, 9.57, 32.35], [1.04, 11.11, 32.18], [1.03, 9.57, 30.05], [3.31, 11.1, 30.03], [3.32, 9.57, 27.76], [1.03, 11.08, 28.02], [1.61, 12.64, 39.02], [3.92, 14.17, 38.82], [3.91, 12.64, 36.8], [1.62, 14.17, 36.77], [1.57, 12.64, 34.53], [3.86, 14.17, 34.53], [3.37, 12.66, 32.33], [1.04, 14.18, 32.16], [1.02, 12.64, 30.04], [3.3, 14.17, 30.01], [3.32, 12.52, 27.69], [1.02, 14.14, 28.02]], "largest_force_eV_per_A": 0.041}, "notes_on_the_results": {"warnings": ["The slab of BaSi₂O₅ carries a field, by which its levels are put 0.28 eV lower at the interface than in its middle. The values are less sure for that.", "The joined cell has rearranged, moving an atom of O in BaSi₂O₅ by 1.3 Å, and another search could end elsewhere."]}, "run_times": ["structure search with the learned potential PET-MAD and D3 (156 atoms): 518 s on 16 vCPUs (AMD EPYC).", "r²SCAN+rVV10 potentials and edges of a bulk crystal in our DFT code (32 atoms): 9 s on 16 vCPUs (AMD EPYC).", "HSE06 band edges of a bulk crystal in our DFT code (32 atoms): 20 s on 60 vCPUs (Intel Xeon).", "r²SCAN+rVV10 relaxation of a slab in our DFT code, 3 runs (156 atoms): 2,812 to 8,190 s each on 16 vCPUs (Intel Xeon).", "r²SCAN+rVV10 single point of a slab in our DFT code (156 atoms): 3,487 s on 16 vCPUs (Intel Xeon).", "r²SCAN+rVV10 relaxation of a slab in our DFT code, 2 runs (60 to 96 atoms): 119 to 458 s each on 16 vCPUs (AMD EPYC, Intel Xeon).", "r²SCAN+rVV10 single point of a slab in our DFT code, 2 runs (60 to 96 atoms): 64 to 79 s each on 16 vCPUs (AMD EPYC, Intel Xeon)."]}